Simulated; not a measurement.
{"series": "Thermal ALD on Mo₃Si(110) with Si2Cl6 and then H2", "what_changes": "the metal's precursor", "about": "These values are gathered from the members' own records, and the series may have further members that aren't given here. A pair of members is compared in the methods that have both. The methods disagree on it if two put it in opposite orders, each by more than any stated margin, and it's otherwise too close to tell if one is within that margin. Signs are counted likewise. A percentage is null where the mean size is within the margin. Agreement between methods doesn't show that they're right.", "quantities": [{"quantity": "the lowest temperature at which the film grows, limited or not, in K", "methods_and_checks": ["Our own mean-field simulations of thermal ALD on one face of the film, every 25 °C from 50 to 650 °C, with rate constants from plane-wave DFT: rev-vdW-DF2's structures and vibrations, and each functional's single points. Doses are 10 Pa of the precursor for 2 s and 100 Pa of each co-reactant for 10 s. optB88-vdW is close kin to rev-vdW-DF2, and RPBE has no dispersion, which can give a molecule a false barrier to landing. The model has only the film's own surface and buries free carbon only where a quantity says so, so it can miss the decomposition that ends a real window. It assumes that by-products never return, so that an uphill cycle can run, that a dose of Si or B limits itself, and that just one layer of a compound film can react in a cycle, and mixes freely. It also assumes that H and a co-reactant's own species don't crowd the precursor's, though in DFT's layers they do. Many windows rest on that, so a note gives rev-vdW-DF2's value with shared crowding where it differs. Each cycle has its own list of steps, whose choice can change a carbon-bearing precursor's growth hundreds of times, and decide whether there is any. A full layer can jam, since a step's products need their whole size in it, which can give a false lack of growth. Growth can be very sensitive to those sizes: making one residue 7% smaller cut one cycle's a hundredfold, and giving fragments that differ only in H their own sizes, in place of one, moved some onsets by over 200 K, in several functionals alike. Growth counts as the film's where it's near its composition, the precursor doesn't go on depositing with its residues, and no one foreign solid stays favoured, with over one atom a nm² of its foreign elements on the face, through all the doses (in unlimited growth, the precursor's) of the last cycle, or of most of the last ones where they swing. One usually is after some dose, so a real film may be impure. Growth doesn't count as self-limited where a longer dose of the precursor, or of a co-reactant with Al or Zn, was found to raise the deposit steeply, to several layers. All four functionals put every checked deposition from a halide, a carbonyl or RuO4 too far uphill, by about half of its enthalpy's mean size, so a lack of growth, or etching, may be false even where they agree. This model missed our pass mark against published processes (70% of each outcome right, and temperatures within 50 K, better than guessing their median and 75% in order). So did an earlier version, whose cases guided its changes. It ran at its own doses, on flat faces, and is fitted to no case, but wasn't built blind to any. Growth counted, self-limited or not, at any temperature that the paper tried, unless one foreign solid stayed favoured. The figures are rev-vdW-DF2's. Its new cases are too few for a pass. Of 6 processes that grew the metal, it grew it in 3, but all of those are just old cases with one more dose. In 6 that grew an oxide or a nitride, it grew no metal, but nothing else either. For 7 precursors, its temperatures of decomposition were a mean 219 K from the published ones (42% of the absolute temperature; +162 K with its sign), or 120 K (23%; +40 K) if their carbon can become graphite, against 85 K for guessing their median. Many of the published ones are only upper bounds, and one is disputed. On the old cases, which are no test of the changes, it grew the metal in 19 of the 24 that did (RPBE in 4, and rev-vdW-DF2 in 2 if every adsorbate crowds every other), and wrongly in 3 of the 11 that didn't. It was off by 78 K (16%; +58 K) in 18 lowest reported temperatures of growth, against 47 K for guessing, and by 267 K (50%; +255 K) in 8 of decomposition, or 126 K (24%; +37 K) with graphite, against 86 K. Temperatures outside 50 to 650 °C count as those ends, and without graphite 9 of the 15 precursors didn't decompose below 650 °C. Most of the processes that grew the metal burn the ligands of Ru, Rh or Ir, and none confirms the model's growth from a chloride, or of a silicide or an aluminide. The model also missed our pass mark on published processes for Co, Cu, Ni, Pt, W and four nitrides, with no silicide or aluminide among them. They were listed beforehand, but the model was then changed after runs on closely related cycles, and a few weren't calculated. In rev-vdW-DF2 it grew the metal in 13 of 15 that did (7 if every adsorbate crowds every other, and 4 in RPBE), though two of those were only a Cu precursor's own decomposition. The count stayed at 13 until more of nitrogen's steps were added, which made it 14, but that came after these results had been seen, so the gain is no test. It grew the metal in just 2 of 12 more that had been set aside as poorer tests. It grew a conducting nitride in 2 of 10 that did, and only from 450 °C. Of 28 that gave an oxide, another nitride or nothing, it wrongly grew the conductor in 11 (4 with that crowding), and nothing in 14. With O₂ or O₃ as the only co-reactant, all 12 processes of Co, Cu, Ni and W really gave oxides, but it gave the metal in 7. It was off by a mean 122 K (23% of the absolute temperature; +89 K with its sign) in 11 lowest reported temperatures of growth, most of all on the nitrides, against 79 K for guessing their median. In 11 temperatures of decomposition, many only bounds and none on Cu or Ni, it was off by 264 K (51%; +264 K), or 135 K (26%; +84 K) with graphite, against 66 K. Those figures count as 650 °C the 2 that didn't grow below that, and the 7 that didn't decompose (1 with graphite)."], "members": [{"member": "Mo((CH3)3CN)2(N(CH3)2)2", "note": "None up to 923 K in rev-vdW-DF2, r²SCAN+rVV10, optB88-vdW and RPBE. Any metal from the precursor by itself grows at this compound face's rates, though it would soon cover the face, so such growth may be false. The precursor's carbon has no sink in the model's main runs, so any that stays shuts the face, and limits the growth by assumption. A lack of deposition by the precursor alone, or a window's upper end, is therefore no sign that it's stable. In the other limit, if its carbon can also become graphite with no barrier, which may be too easy, the precursor alone first goes on depositing at 250 °C in rev-vdW-DF2. Only bare C atoms and chains become graphite, so any other fragments can jam the face, and delay that by over 100 K. In rev-vdW-DF2 at 325 °C a dose converts or removes nearly all of the main solid in the one layer within reach, so with a deeper reach it might go on. Near or below the simulated amounts of N*, DFT's layers rebuild the face or react, so their saturation is unsure, and a real face may go on reacting."}, {"member": "Mo(C6H6)2", "note": "None up to 923 K in rev-vdW-DF2, r²SCAN+rVV10 and RPBE. The cycles already deposit from 723 K in rev-vdW-DF2 (solid C), and only the favouring of that solid keeps this from counting. How much of it would form wasn't calculated. The precursor's carbon has no sink in the model's main runs, so any that stays shuts the face, and limits the growth by assumption. A lack of deposition by the precursor alone, or a window's upper end, is therefore no sign that it's stable. In the other limit, if its carbon can also become graphite with no barrier, which may be too easy, the precursor alone first goes on depositing at 300 °C in rev-vdW-DF2. Only bare C atoms and chains become graphite, so any other fragments can jam the face, and delay that by over 100 K. ", "optB88-vdW": 698.0}, {"member": "Mo(CO)6", "note": "None up to 923 K in rev-vdW-DF2, r²SCAN+rVV10, optB88-vdW and RPBE. Any metal from the precursor by itself grows at this compound face's rates, though it would soon cover the face, so such growth may be false. The precursor's carbon has no sink in the model's main runs, so any that stays shuts the face, and limits the growth by assumption. A lack of deposition by the precursor alone, or a window's upper end, is therefore no sign that it's stable. In the other limit, if its carbon can also become graphite with no barrier, which may be too easy, the precursor alone still stops up to 650 °C in rev-vdW-DF2. Other residues, or fragments that don't reach bare C, can still shut the face, so that is no sign of stability either. "}, {"member": "Mo(N(CH3)2)4", "note": "None up to 923 K in rev-vdW-DF2, r²SCAN+rVV10, optB88-vdW and RPBE. The cycles already deposit from 448 K in optB88-vdW (solid C), and only the favouring of that solid keeps this from counting. How much of it would form wasn't calculated. Any metal from the precursor by itself grows at this compound face's rates, though it would soon cover the face, so such growth may be false. The precursor's carbon has no sink in the model's main runs, so any that stays shuts the face, and limits the growth by assumption. A lack of deposition by the precursor alone, or a window's upper end, is therefore no sign that it's stable. In the other limit, if its carbon can also become graphite with no barrier, which may be too easy, the precursor alone first goes on depositing at 100 °C in rev-vdW-DF2. Only bare C atoms and chains become graphite, so any other fragments can jam the face, and delay that by over 100 K. Growth counts as self-limited at 225 and 375 to 500 °C in rev-vdW-DF2; 300 and 475 to 650 °C in r²SCAN+rVV10; 275 to 450 °C in optB88-vdW, though it's unlimited at a lower temperature. Only thresholds tell the two apart, so it may still rise in step with the dose. Near or below the simulated amounts of N*, DFT's layers rebuild the face or react, so their saturation is unsure, and a real face may go on reacting."}, {"member": "Mo(PF3)6", "note": "None up to 923 K in rev-vdW-DF2, r²SCAN+rVV10, optB88-vdW and RPBE. "}, {"member": "MoBr4", "note": "None up to 923 K in RPBE. With shared crowding, none. At 250 °C rev-vdW-DF2 favours solid MoBr2 after MoBr4, by 0.13 eV an atom. The model keeps such atoms on top, for another dose to remove, so a real film may be less pure, or that solid. Any metal from the precursor by itself grows at this compound face's rates, though it would soon cover the face, so such growth may be false. MoBr3 leaves as fast as its vapour pressure in the model allows at 400 °C in r²SCAN+rVV10. That rate is an upper bound, and the pressure can be several powers of ten off, so any etching, onset or end of growth there is unsure. Up to 400 °C the film is etched as MoBr3 in only some functionals (400 °C in RPBE), so that may be their error. At 400 °C that gas's vapour pressure is about 1e-4 Pa in rev-vdW-DF2, 1e-5 Pa in r²SCAN+rVV10, 1e-4 Pa in optB88-vdW and 1e8 Pa in RPBE. In rev-vdW-DF2 at 200 and 250 to 400 °C a dose converts or removes nearly all of the main solid in the one layer within reach, so with a deeper reach it might go on.", "rev-vdW-DF2": 448.0, "r²SCAN+rVV10": 473.0, "optB88-vdW": 448.0}, {"member": "MoCl4", "note": "None up to 923 K in RPBE. With shared crowding, 773 K. At 175 °C rev-vdW-DF2 favours solid MoCl2 after MoCl4, by 0.11 eV an atom; and MoCl2 after Si2Cl6, by 0.06 eV an atom. The model keeps such atoms on top, for another dose to remove, so a real film may be less pure, or that solid. Up to 400 °C the film is etched as MoCl3 in only some functionals (350 to 400 °C in RPBE), so that may be their error. At 350 °C that gas's vapour pressure is about 1e-5 Pa in rev-vdW-DF2, 1e-5 Pa in r²SCAN+rVV10, 1e-6 Pa in optB88-vdW and 1e8 Pa in RPBE. In rev-vdW-DF2 at 175 to 400 °C a dose converts or removes nearly all of the main solid in the one layer within reach, so with a deeper reach it might go on.", "rev-vdW-DF2": 398.0, "r²SCAN+rVV10": 423.0, "optB88-vdW": 448.0}, {"member": "MoCl5", "note": "None up to 923 K in rev-vdW-DF2, r²SCAN+rVV10, optB88-vdW and RPBE. MoCl4 leaves as fast as its vapour pressure in the model allows at 50 °C in optB88-vdW. That rate is an upper bound, and the pressure can be several powers of ten off, so any etching, onset or end of growth there is unsure. At 325 °C in r²SCAN+rVV10 the cycles don't settle, but swing, and their mean is given. Such swings need the model's uniform layer, and may not be real. In rev-vdW-DF2 at 125 to 400 °C a dose converts or removes nearly all of the main solid in the one layer within reach, so with a deeper reach it might go on."}, {"member": "MoF5", "note": "None up to 923 K in r²SCAN+rVV10, optB88-vdW and RPBE. With shared crowding, none. That rate is an upper bound, and the pressure can be several powers of ten off, so any etching, onset or end of growth there is unsure. Up to 400 °C the film is etched as MoF4 in only some functionals (300 to 400 °C in RPBE), so that may be their error. Near or below the simulated amounts of F*, DFT's layers rebuild the face or react, so their saturation is unsure, and a real face may go on reacting.", "rev-vdW-DF2": 798.0}, {"member": "MoF6", "note": "None up to 923 K in rev-vdW-DF2, optB88-vdW and RPBE. MoF4 leaves as fast as its vapour pressure in the model allows at 200 °C in r²SCAN+rVV10. That rate is an upper bound, and the pressure can be several powers of ten off, so any etching, onset or end of growth there is unsure. Near or below the simulated amounts of F*, DFT's layers rebuild the face or react, so their saturation is unsure, and a real face may go on reacting.", "r²SCAN+rVV10": 748.0}, {"member": "MoH2Cp2", "note": "None up to 923 K in rev-vdW-DF2, r²SCAN+rVV10, optB88-vdW and RPBE. Any metal from the precursor by itself grows at this compound face's rates, though it would soon cover the face, so such growth may be false. The precursor's carbon has no sink in the model's main runs, so any that stays shuts the face, and limits the growth by assumption. A lack of deposition by the precursor alone, or a window's upper end, is therefore no sign that it's stable. In the other limit, if its carbon can also become graphite with no barrier, which may be too easy, the precursor alone first goes on depositing at 500 °C in rev-vdW-DF2. Only bare C atoms and chains become graphite, so any other fragments can jam the face, and delay that by over 100 K. "}, {"member": "MoI4", "note": "None up to 923 K in rev-vdW-DF2, optB88-vdW and RPBE. The cycles already deposit from 423 K in rev-vdW-DF2 (solid MoI2) and 448 K in optB88-vdW (solid MoI2), and only the favouring of that solid keeps this from counting. How much of it would form wasn't calculated. Any metal from the precursor by itself grows at this compound face's rates, though it would soon cover the face, so such growth may be false. MoI3 leaves as fast as its vapour pressure in the model allows at 425 to 450 °C in r²SCAN+rVV10. That rate is an upper bound, and the pressure can be several powers of ten off, so any etching, onset or end of growth there is unsure. In rev-vdW-DF2 MoI4's dose is over 10,000 times its vapour pressure at 50 to 75 °C, so it would probably just condense there. The model doesn't let it, so any growth there may be false. In rev-vdW-DF2 at 225 °C a dose converts or removes nearly all of the main solid in the one layer within reach, so with a deeper reach it might go on.", "r²SCAN+rVV10": 448.0}, {"member": "MoO2Br2", "note": "None up to 923 K in rev-vdW-DF2, r²SCAN+rVV10, optB88-vdW and RPBE. The cycles already deposit from 548 K in rev-vdW-DF2 (solid SiO2), 573 K in r²SCAN+rVV10 (solid SiO2) and 598 K in optB88-vdW (solid SiO2), and only the favouring of that solid keeps this from counting. How much of it would form wasn't calculated. SiO leaves as fast as its vapour pressure in the model allows at 550 to 650 °C in rev-vdW-DF2; 575 to 650 °C in optB88-vdW; 425 °C in RPBE. That rate is an upper bound, and the pressure can be several powers of ten off, so any etching, onset or end of growth there is unsure. In rev-vdW-DF2 at 300 to 400 °C a dose converts or removes nearly all of the main solid in the one layer within reach, so with a deeper reach it might go on. Near or below the simulated amounts of O*, DFT's layers rebuild the face or react, so their saturation is unsure, and a real face may go on reacting."}, {"member": "MoO2Cl2", "note": "None up to 923 K in rev-vdW-DF2, r²SCAN+rVV10, optB88-vdW and RPBE. The cycles already deposit from 473 K in rev-vdW-DF2 (solid SiO2), 473 K in r²SCAN+rVV10 (solid SiO2) and 523 K in optB88-vdW (solid SiO2), and only the favouring of that solid keeps this from counting. How much of it would form wasn't calculated. SiO leaves as fast as its vapour pressure in the model allows at 550 to 650 °C in rev-vdW-DF2; 550 to 650 °C in optB88-vdW; 425 °C in RPBE. That rate is an upper bound, and the pressure can be several powers of ten off, so any etching, onset or end of growth there is unsure. At 350 to 400 °C in rev-vdW-DF2; 350 °C in optB88-vdW the cycles don't settle, but swing, and their mean is given. Such swings need the model's uniform layer, and may not be real. In rev-vdW-DF2 at 300 to 400 °C a dose converts or removes nearly all of the main solid in the one layer within reach, so with a deeper reach it might go on. Near or below the simulated amounts of O*, DFT's layers rebuild the face or react, so their saturation is unsure, and a real face may go on reacting."}, {"member": "MoOCl4", "note": "None up to 923 K in rev-vdW-DF2, r²SCAN+rVV10, optB88-vdW and RPBE. SiO leaves as fast as its vapour pressure in the model allows at 550 to 650 °C in rev-vdW-DF2; 550 to 650 °C in optB88-vdW. That rate is an upper bound, and the pressure can be several powers of ten off, so any etching, onset or end of growth there is unsure. At 350 °C in r²SCAN+rVV10; 400 °C in optB88-vdW the cycles don't settle, but swing, and their mean is given. Such swings need the model's uniform layer, and may not be real. Up to 400 °C the film is etched as MoOCl3 in only some functionals (75 to 400 °C in RPBE), so that may be their error. Up to 400 °C the film is etched as MoO2Cl2 in only some functionals (200 to 250 and 400 °C in rev-vdW-DF2; 225 to 300 and 400 °C in optB88-vdW), so that may be their error. In rev-vdW-DF2 at 200 to 400 °C a dose converts or removes nearly all of the main solid in the one layer within reach, so with a deeper reach it might go on. Near or below the simulated amounts of O*, DFT's layers rebuild the face or react, so their saturation is unsure, and a real face may go on reacting."}], "agreement": {"margin": 25.0, "all methods": {"on_each_member's_sign": {"agree": 2, "disagree": 0}, "on_each_pair's_order": {"agree": 0, "disagree": 0, "too_close_to_tell": 1}}, "optB88-vdW against r²SCAN+rVV10": {"on_each_member's_sign": {"agree": 2, "disagree": 0}, "on_each_pair's_order": {"agree": 0, "disagree": 0, "too_close_to_tell": 1}, "mean_difference": 0.0, "mean_absolute_difference_as_percent_of_the_mean_size": 5.6, "mean_absolute_difference_in_changes_between_members_as_percent_of_their_mean_size": 100.0}, "rev-vdW-DF2 against r²SCAN+rVV10": {"on_each_member's_sign": {"agree": 2, "disagree": 0}, "on_each_pair's_order": {"agree": 1, "disagree": 0}, "mean_difference": -25.0, "mean_absolute_difference_as_percent_of_the_mean_size": 5.6, "mean_absolute_difference_in_changes_between_members_as_percent_of_their_mean_size": 0.0}}}, {"quantity": "the lowest temperature at which the precursor by itself goes on depositing its metal, or a carbide, nitride, oxide or phosphide of it, in K", "methods_and_checks": ["Our own mean-field simulations of thermal ALD on one face of the film, every 25 °C from 50 to 650 °C, with rate constants from plane-wave DFT: rev-vdW-DF2's structures and vibrations, and each functional's single points. Doses are 10 Pa of the precursor for 2 s and 100 Pa of each co-reactant for 10 s. optB88-vdW is close kin to rev-vdW-DF2, and RPBE has no dispersion, which can give a molecule a false barrier to landing. The model has only the film's own surface and buries free carbon only where a quantity says so, so it can miss the decomposition that ends a real window. It assumes that by-products never return, so that an uphill cycle can run, that a dose of Si or B limits itself, and that just one layer of a compound film can react in a cycle, and mixes freely. It also assumes that H and a co-reactant's own species don't crowd the precursor's, though in DFT's layers they do. Many windows rest on that, so a note gives rev-vdW-DF2's value with shared crowding where it differs. Each cycle has its own list of steps, whose choice can change a carbon-bearing precursor's growth hundreds of times, and decide whether there is any. A full layer can jam, since a step's products need their whole size in it, which can give a false lack of growth. Growth can be very sensitive to those sizes: making one residue 7% smaller cut one cycle's a hundredfold, and giving fragments that differ only in H their own sizes, in place of one, moved some onsets by over 200 K, in several functionals alike. Growth counts as the film's where it's near its composition, the precursor doesn't go on depositing with its residues, and no one foreign solid stays favoured, with over one atom a nm² of its foreign elements on the face, through all the doses (in unlimited growth, the precursor's) of the last cycle, or of most of the last ones where they swing. One usually is after some dose, so a real film may be impure. Growth doesn't count as self-limited where a longer dose of the precursor, or of a co-reactant with Al or Zn, was found to raise the deposit steeply, to several layers. All four functionals put every checked deposition from a halide, a carbonyl or RuO4 too far uphill, by about half of its enthalpy's mean size, so a lack of growth, or etching, may be false even where they agree. This model missed our pass mark against published processes (70% of each outcome right, and temperatures within 50 K, better than guessing their median and 75% in order). So did an earlier version, whose cases guided its changes. It ran at its own doses, on flat faces, and is fitted to no case, but wasn't built blind to any. Growth counted, self-limited or not, at any temperature that the paper tried, unless one foreign solid stayed favoured. The figures are rev-vdW-DF2's. Its new cases are too few for a pass. Of 6 processes that grew the metal, it grew it in 3, but all of those are just old cases with one more dose. In 6 that grew an oxide or a nitride, it grew no metal, but nothing else either. For 7 precursors, its temperatures of decomposition were a mean 219 K from the published ones (42% of the absolute temperature; +162 K with its sign), or 120 K (23%; +40 K) if their carbon can become graphite, against 85 K for guessing their median. Many of the published ones are only upper bounds, and one is disputed. On the old cases, which are no test of the changes, it grew the metal in 19 of the 24 that did (RPBE in 4, and rev-vdW-DF2 in 2 if every adsorbate crowds every other), and wrongly in 3 of the 11 that didn't. It was off by 78 K (16%; +58 K) in 18 lowest reported temperatures of growth, against 47 K for guessing, and by 267 K (50%; +255 K) in 8 of decomposition, or 126 K (24%; +37 K) with graphite, against 86 K. Temperatures outside 50 to 650 °C count as those ends, and without graphite 9 of the 15 precursors didn't decompose below 650 °C. Most of the processes that grew the metal burn the ligands of Ru, Rh or Ir, and none confirms the model's growth from a chloride, or of a silicide or an aluminide. The model also missed our pass mark on published processes for Co, Cu, Ni, Pt, W and four nitrides, with no silicide or aluminide among them. They were listed beforehand, but the model was then changed after runs on closely related cycles, and a few weren't calculated. In rev-vdW-DF2 it grew the metal in 13 of 15 that did (7 if every adsorbate crowds every other, and 4 in RPBE), though two of those were only a Cu precursor's own decomposition. The count stayed at 13 until more of nitrogen's steps were added, which made it 14, but that came after these results had been seen, so the gain is no test. It grew the metal in just 2 of 12 more that had been set aside as poorer tests. It grew a conducting nitride in 2 of 10 that did, and only from 450 °C. Of 28 that gave an oxide, another nitride or nothing, it wrongly grew the conductor in 11 (4 with that crowding), and nothing in 14. With O₂ or O₃ as the only co-reactant, all 12 processes of Co, Cu, Ni and W really gave oxides, but it gave the metal in 7. It was off by a mean 122 K (23% of the absolute temperature; +89 K with its sign) in 11 lowest reported temperatures of growth, most of all on the nitrides, against 79 K for guessing their median. In 11 temperatures of decomposition, many only bounds and none on Cu or Ni, it was off by 264 K (51%; +264 K), or 135 K (26%; +84 K) with graphite, against 66 K. Those figures count as 650 °C the 2 that didn't grow below that, and the 7 that didn't decompose (1 with graphite)."], "members": [{"member": "Mo((CH3)3CN)2(N(CH3)2)2", "note": "No temperature can be given in RPBE. With shared crowding, 523 K. Any metal from the precursor by itself grows at this compound face's rates, though it would soon cover the face, so such growth may be false. The precursor's carbon has no sink in the model's main runs, so any that stays shuts the face, and limits the growth by assumption. A lack of deposition by the precursor alone, or a window's upper end, is therefore no sign that it's stable. In the other limit, if its carbon can also become graphite with no barrier, which may be too easy, the precursor alone first goes on depositing at 250 °C in rev-vdW-DF2. Only bare C atoms and chains become graphite, so any other fragments can jam the face, and delay that by over 100 K. Near or below the simulated amounts of N*, DFT's layers rebuild the face or react, so their saturation is unsure, and a real face may go on reacting.", "rev-vdW-DF2": 548.0, "r²SCAN+rVV10": 623.0, "optB88-vdW": 573.0}, {"member": "Mo(C6H6)2", "note": "No temperature can be given in rev-vdW-DF2, r²SCAN+rVV10, optB88-vdW and RPBE. The precursor's carbon has no sink in the model's main runs, so any that stays shuts the face, and limits the growth by assumption. A lack of deposition by the precursor alone, or a window's upper end, is therefore no sign that it's stable. In the other limit, if its carbon can also become graphite with no barrier, which may be too easy, the precursor alone first goes on depositing at 300 °C in rev-vdW-DF2. Only bare C atoms and chains become graphite, so any other fragments can jam the face, and delay that by over 100 K."}, {"member": "Mo(CO)6", "note": "No temperature can be given in rev-vdW-DF2, r²SCAN+rVV10 and RPBE. Any metal from the precursor by itself grows at this compound face's rates, though it would soon cover the face, so such growth may be false. The precursor's carbon has no sink in the model's main runs, so any that stays shuts the face, and limits the growth by assumption. A lack of deposition by the precursor alone, or a window's upper end, is therefore no sign that it's stable. In the other limit, if its carbon can also become graphite with no barrier, which may be too easy, the precursor alone still stops up to 650 °C in rev-vdW-DF2. Other residues, or fragments that don't reach bare C, can still shut the face, so that is no sign of stability either.", "optB88-vdW": 873.0}, {"member": "Mo(N(CH3)2)4", "note": "No temperature can be given in RPBE. Any metal from the precursor by itself grows at this compound face's rates, though it would soon cover the face, so such growth may be false. The precursor's carbon has no sink in the model's main runs, so any that stays shuts the face, and limits the growth by assumption. A lack of deposition by the precursor alone, or a window's upper end, is therefore no sign that it's stable. In the other limit, if its carbon can also become graphite with no barrier, which may be too easy, the precursor alone first goes on depositing at 100 °C in rev-vdW-DF2. Only bare C atoms and chains become graphite, so any other fragments can jam the face, and delay that by over 100 K. Near or below the simulated amounts of N*, DFT's layers rebuild the face or react, so their saturation is unsure, and a real face may go on reacting.", "rev-vdW-DF2": 398.0, "r²SCAN+rVV10": 473.0, "optB88-vdW": 448.0}, {"member": "Mo(PF3)6", "note": "None up to 923 K in rev-vdW-DF2, r²SCAN+rVV10, optB88-vdW and RPBE."}, {"member": "MoBr4", "note": "None up to 923 K in r²SCAN+rVV10 and RPBE. Any metal from the precursor by itself grows at this compound face's rates, though it would soon cover the face, so such growth may be false. MoBr3 leaves as fast as its vapour pressure in the model allows at 400 °C in r²SCAN+rVV10. That rate is an upper bound, and the pressure can be several powers of ten off, so any etching, onset or end of growth there is unsure.", "rev-vdW-DF2": 648.0, "optB88-vdW": 698.0}, {"member": "MoCl4", "note": "None up to 923 K in rev-vdW-DF2, r²SCAN+rVV10, optB88-vdW and RPBE."}, {"member": "MoCl5", "note": "None up to 923 K in rev-vdW-DF2, r²SCAN+rVV10, optB88-vdW and RPBE."}, {"member": "MoF5", "note": "None up to 923 K in rev-vdW-DF2, r²SCAN+rVV10, optB88-vdW and RPBE. That rate is an upper bound, and the pressure can be several powers of ten off, so any etching, onset or end of growth there is unsure. Near or below the simulated amounts of F*, DFT's layers rebuild the face or react, so their saturation is unsure, and a real face may go on reacting."}, {"member": "MoF6", "note": "None up to 923 K in rev-vdW-DF2, r²SCAN+rVV10, optB88-vdW and RPBE. Near or below the simulated amounts of F*, DFT's layers rebuild the face or react, so their saturation is unsure, and a real face may go on reacting."}, {"member": "MoH2Cp2", "note": "No temperature can be given in rev-vdW-DF2, r²SCAN+rVV10 and RPBE. With shared crowding, 773 K. Any metal from the precursor by itself grows at this compound face's rates, though it would soon cover the face, so such growth may be false. The precursor's carbon has no sink in the model's main runs, so any that stays shuts the face, and limits the growth by assumption. A lack of deposition by the precursor alone, or a window's upper end, is therefore no sign that it's stable. In the other limit, if its carbon can also become graphite with no barrier, which may be too easy, the precursor alone first goes on depositing at 500 °C in rev-vdW-DF2. Only bare C atoms and chains become graphite, so any other fragments can jam the face, and delay that by over 100 K.", "optB88-vdW": 873.0}, {"member": "MoI4", "note": "Any metal from the precursor by itself grows at this compound face's rates, though it would soon cover the face, so such growth may be false. MoI3 leaves as fast as its vapour pressure in the model allows at 425 to 450 °C in r²SCAN+rVV10. That rate is an upper bound, and the pressure can be several powers of ten off, so any etching, onset or end of growth there is unsure. In rev-vdW-DF2 MoI4's dose is over 10,000 times its vapour pressure at 50 to 75 °C, so it would probably just condense there. The model doesn't let it, so any growth there may be false.", "rev-vdW-DF2": 423.0, "r²SCAN+rVV10": 498.0, "optB88-vdW": 448.0, "RPBE": 398.0}, {"member": "MoO2Br2", "note": "None up to 923 K in rev-vdW-DF2, r²SCAN+rVV10, optB88-vdW and RPBE. SiO leaves as fast as its vapour pressure in the model allows at 550 °C in rev-vdW-DF2; 425 °C in RPBE. That rate is an upper bound, and the pressure can be several powers of ten off, so any etching, onset or end of growth there is unsure. Near or below the simulated amounts of O*, DFT's layers rebuild the face or react, so their saturation is unsure, and a real face may go on reacting."}, {"member": "MoO2Cl2", "note": "None up to 923 K in rev-vdW-DF2, r²SCAN+rVV10, optB88-vdW and RPBE. SiO leaves as fast as its vapour pressure in the model allows at 550 °C in rev-vdW-DF2; 425 °C in RPBE. That rate is an upper bound, and the pressure can be several powers of ten off, so any etching, onset or end of growth there is unsure. Near or below the simulated amounts of O*, DFT's layers rebuild the face or react, so their saturation is unsure, and a real face may go on reacting."}, {"member": "MoOCl4", "note": "None up to 923 K in rev-vdW-DF2, r²SCAN+rVV10, optB88-vdW and RPBE. Near or below the simulated amounts of O*, DFT's layers rebuild the face or react, so their saturation is unsure, and a real face may go on reacting."}], "agreement": {"margin": 25.0, "all methods but RPBE": {"on_each_member's_sign": {"agree": 4, "disagree": 0}, "on_each_pair's_order": {"agree": 5, "disagree": 0, "too_close_to_tell": 1}}, "all methods": {"on_each_member's_sign": {"agree": 4, "disagree": 0}, "on_each_pair's_order": {"agree": 5, "disagree": 0, "too_close_to_tell": 1}}, "rev-vdW-DF2 against optB88-vdW": {"on_each_member's_sign": {"agree": 4, "disagree": 0}, "on_each_pair's_order": {"agree": 5, "disagree": 0, "too_close_to_tell": 1}, "mean_difference": -37.5, "mean_absolute_difference_as_percent_of_the_mean_size": 6.9, "mean_absolute_difference_in_changes_between_members_as_percent_of_their_mean_size": 11.4}, "r²SCAN+rVV10 against optB88-vdW": {"on_each_member's_sign": {"agree": 3, "disagree": 0}, "on_each_pair's_order": {"agree": 2, "disagree": 0, "too_close_to_tell": 1}, "mean_difference": 41.7, "mean_absolute_difference_as_percent_of_the_mean_size": 8.5, "mean_absolute_difference_in_changes_between_members_as_percent_of_their_mean_size": 20.0}}}, {"quantity": "the lowest temperature at which one dose of the precursor by itself leaves a C atom a nm² in broken ligands, in K", "methods_and_checks": ["Our own mean-field simulations of thermal ALD on one face of the film, every 25 °C from 50 to 650 °C, with rate constants from plane-wave DFT: rev-vdW-DF2's structures and vibrations, and each functional's single points. Doses are 10 Pa of the precursor for 2 s and 100 Pa of each co-reactant for 10 s. optB88-vdW is close kin to rev-vdW-DF2, and RPBE has no dispersion, which can give a molecule a false barrier to landing. The model has only the film's own surface and buries free carbon only where a quantity says so, so it can miss the decomposition that ends a real window. It assumes that by-products never return, so that an uphill cycle can run, that a dose of Si or B limits itself, and that just one layer of a compound film can react in a cycle, and mixes freely. It also assumes that H and a co-reactant's own species don't crowd the precursor's, though in DFT's layers they do. Many windows rest on that, so a note gives rev-vdW-DF2's value with shared crowding where it differs. Each cycle has its own list of steps, whose choice can change a carbon-bearing precursor's growth hundreds of times, and decide whether there is any. A full layer can jam, since a step's products need their whole size in it, which can give a false lack of growth. Growth can be very sensitive to those sizes: making one residue 7% smaller cut one cycle's a hundredfold, and giving fragments that differ only in H their own sizes, in place of one, moved some onsets by over 200 K, in several functionals alike. Growth counts as the film's where it's near its composition, the precursor doesn't go on depositing with its residues, and no one foreign solid stays favoured, with over one atom a nm² of its foreign elements on the face, through all the doses (in unlimited growth, the precursor's) of the last cycle, or of most of the last ones where they swing. One usually is after some dose, so a real film may be impure. Growth doesn't count as self-limited where a longer dose of the precursor, or of a co-reactant with Al or Zn, was found to raise the deposit steeply, to several layers. All four functionals put every checked deposition from a halide, a carbonyl or RuO4 too far uphill, by about half of its enthalpy's mean size, so a lack of growth, or etching, may be false even where they agree. This model missed our pass mark against published processes (70% of each outcome right, and temperatures within 50 K, better than guessing their median and 75% in order). So did an earlier version, whose cases guided its changes. It ran at its own doses, on flat faces, and is fitted to no case, but wasn't built blind to any. Growth counted, self-limited or not, at any temperature that the paper tried, unless one foreign solid stayed favoured. The figures are rev-vdW-DF2's. Its new cases are too few for a pass. Of 6 processes that grew the metal, it grew it in 3, but all of those are just old cases with one more dose. In 6 that grew an oxide or a nitride, it grew no metal, but nothing else either. For 7 precursors, its temperatures of decomposition were a mean 219 K from the published ones (42% of the absolute temperature; +162 K with its sign), or 120 K (23%; +40 K) if their carbon can become graphite, against 85 K for guessing their median. Many of the published ones are only upper bounds, and one is disputed. On the old cases, which are no test of the changes, it grew the metal in 19 of the 24 that did (RPBE in 4, and rev-vdW-DF2 in 2 if every adsorbate crowds every other), and wrongly in 3 of the 11 that didn't. It was off by 78 K (16%; +58 K) in 18 lowest reported temperatures of growth, against 47 K for guessing, and by 267 K (50%; +255 K) in 8 of decomposition, or 126 K (24%; +37 K) with graphite, against 86 K. Temperatures outside 50 to 650 °C count as those ends, and without graphite 9 of the 15 precursors didn't decompose below 650 °C. Most of the processes that grew the metal burn the ligands of Ru, Rh or Ir, and none confirms the model's growth from a chloride, or of a silicide or an aluminide. The model also missed our pass mark on published processes for Co, Cu, Ni, Pt, W and four nitrides, with no silicide or aluminide among them. They were listed beforehand, but the model was then changed after runs on closely related cycles, and a few weren't calculated. In rev-vdW-DF2 it grew the metal in 13 of 15 that did (7 if every adsorbate crowds every other, and 4 in RPBE), though two of those were only a Cu precursor's own decomposition. The count stayed at 13 until more of nitrogen's steps were added, which made it 14, but that came after these results had been seen, so the gain is no test. It grew the metal in just 2 of 12 more that had been set aside as poorer tests. It grew a conducting nitride in 2 of 10 that did, and only from 450 °C. Of 28 that gave an oxide, another nitride or nothing, it wrongly grew the conductor in 11 (4 with that crowding), and nothing in 14. With O₂ or O₃ as the only co-reactant, all 12 processes of Co, Cu, Ni and W really gave oxides, but it gave the metal in 7. It was off by a mean 122 K (23% of the absolute temperature; +89 K with its sign) in 11 lowest reported temperatures of growth, most of all on the nitrides, against 79 K for guessing their median. In 11 temperatures of decomposition, many only bounds and none on Cu or Ni, it was off by 264 K (51%; +264 K), or 135 K (26%; +84 K) with graphite, against 66 K. Those figures count as 650 °C the 2 that didn't grow below that, and the 7 that didn't decompose (1 with graphite)."], "members": [{"member": "Mo((CH3)3CN)2(N(CH3)2)2", "note": "None up to 923 K in RPBE. Perhaps lower in rev-vdW-DF2. Any metal from the precursor by itself grows at this compound face's rates, though it would soon cover the face, so such growth may be false. The precursor's carbon has no sink in the model's main runs, so any that stays shuts the face, and limits the growth by assumption. A lack of deposition by the precursor alone, or a window's upper end, is therefore no sign that it's stable. In the other limit, if its carbon can also become graphite with no barrier, which may be too easy, the precursor alone first goes on depositing at 250 °C in rev-vdW-DF2. Only bare C atoms and chains become graphite, so any other fragments can jam the face, and delay that by over 100 K. Near or below the simulated amounts of N*, DFT's layers rebuild the face or react, so their saturation is unsure, and a real face may go on reacting.", "rev-vdW-DF2": 323.0, "r²SCAN+rVV10": 348.0, "optB88-vdW": 348.0}, {"member": "Mo(C6H6)2", "note": "None up to 923 K in RPBE. Perhaps lower in rev-vdW-DF2, r²SCAN+rVV10 and optB88-vdW. The precursor's carbon has no sink in the model's main runs, so any that stays shuts the face, and limits the growth by assumption. A lack of deposition by the precursor alone, or a window's upper end, is therefore no sign that it's stable. In the other limit, if its carbon can also become graphite with no barrier, which may be too easy, the precursor alone first goes on depositing at 300 °C in rev-vdW-DF2. Only bare C atoms and chains become graphite, so any other fragments can jam the face, and delay that by over 100 K.", "rev-vdW-DF2": 323.0, "r²SCAN+rVV10": 323.0, "optB88-vdW": 323.0}, {"member": "Mo(CO)6", "note": "None up to 923 K in rev-vdW-DF2, r²SCAN+rVV10, optB88-vdW and RPBE. Any metal from the precursor by itself grows at this compound face's rates, though it would soon cover the face, so such growth may be false. The precursor's carbon has no sink in the model's main runs, so any that stays shuts the face, and limits the growth by assumption. A lack of deposition by the precursor alone, or a window's upper end, is therefore no sign that it's stable. In the other limit, if its carbon can also become graphite with no barrier, which may be too easy, the precursor alone still stops up to 650 °C in rev-vdW-DF2. Other residues, or fragments that don't reach bare C, can still shut the face, so that is no sign of stability either."}, {"member": "Mo(N(CH3)2)4", "note": "None up to 923 K in RPBE. Perhaps lower in rev-vdW-DF2, r²SCAN+rVV10 and optB88-vdW. Any metal from the precursor by itself grows at this compound face's rates, though it would soon cover the face, so such growth may be false. The precursor's carbon has no sink in the model's main runs, so any that stays shuts the face, and limits the growth by assumption. A lack of deposition by the precursor alone, or a window's upper end, is therefore no sign that it's stable. In the other limit, if its carbon can also become graphite with no barrier, which may be too easy, the precursor alone first goes on depositing at 100 °C in rev-vdW-DF2. Only bare C atoms and chains become graphite, so any other fragments can jam the face, and delay that by over 100 K. Near or below the simulated amounts of N*, DFT's layers rebuild the face or react, so their saturation is unsure, and a real face may go on reacting.", "rev-vdW-DF2": 323.0, "r²SCAN+rVV10": 323.0, "optB88-vdW": 323.0}, {"member": "MoH2Cp2", "note": "Perhaps lower in rev-vdW-DF2, r²SCAN+rVV10 and optB88-vdW. Any metal from the precursor by itself grows at this compound face's rates, though it would soon cover the face, so such growth may be false. The precursor's carbon has no sink in the model's main runs, so any that stays shuts the face, and limits the growth by assumption. A lack of deposition by the precursor alone, or a window's upper end, is therefore no sign that it's stable. In the other limit, if its carbon can also become graphite with no barrier, which may be too easy, the precursor alone first goes on depositing at 500 °C in rev-vdW-DF2. Only bare C atoms and chains become graphite, so any other fragments can jam the face, and delay that by over 100 K.", "rev-vdW-DF2": 323.0, "r²SCAN+rVV10": 323.0, "optB88-vdW": 323.0, "RPBE": 923.0}], "agreement": {"margin": 25.0, "all methods but RPBE": {"on_each_member's_sign": {"agree": 4, "disagree": 0}, "on_each_pair's_order": {"agree": 0, "disagree": 0, "too_close_to_tell": 6}}, "all methods": {"on_each_member's_sign": {"agree": 4, "disagree": 0}, "on_each_pair's_order": {"agree": 0, "disagree": 0, "too_close_to_tell": 6}}, "r²SCAN+rVV10 against rev-vdW-DF2": {"on_each_member's_sign": {"agree": 4, "disagree": 0}, "on_each_pair's_order": {"agree": 0, "disagree": 0, "too_close_to_tell": 6}, "mean_difference": 6.25, "mean_absolute_difference_as_percent_of_the_mean_size": 1.9, "mean_absolute_difference_in_changes_between_members_as_percent_of_their_mean_size": null}, "optB88-vdW against rev-vdW-DF2": {"on_each_member's_sign": {"agree": 4, "disagree": 0}, "on_each_pair's_order": {"agree": 0, "disagree": 0, "too_close_to_tell": 6}, "mean_difference": 6.25, "mean_absolute_difference_as_percent_of_the_mean_size": 1.9, "mean_absolute_difference_in_changes_between_members_as_percent_of_their_mean_size": null}}}, {"quantity": "the lowest temperature at which the precursor by itself goes on depositing if its carbon can also become graphite with no barrier, in K", "methods_and_checks": ["Our own mean-field simulations of thermal ALD on one face of the film, every 25 °C from 50 to 650 °C, with rate constants from plane-wave DFT: rev-vdW-DF2's structures and vibrations, and each functional's single points. Doses are 10 Pa of the precursor for 2 s and 100 Pa of each co-reactant for 10 s. optB88-vdW is close kin to rev-vdW-DF2, and RPBE has no dispersion, which can give a molecule a false barrier to landing. The model has only the film's own surface and buries free carbon only where a quantity says so, so it can miss the decomposition that ends a real window. It assumes that by-products never return, so that an uphill cycle can run, that a dose of Si or B limits itself, and that just one layer of a compound film can react in a cycle, and mixes freely. It also assumes that H and a co-reactant's own species don't crowd the precursor's, though in DFT's layers they do. Many windows rest on that, so a note gives rev-vdW-DF2's value with shared crowding where it differs. Each cycle has its own list of steps, whose choice can change a carbon-bearing precursor's growth hundreds of times, and decide whether there is any. A full layer can jam, since a step's products need their whole size in it, which can give a false lack of growth. Growth can be very sensitive to those sizes: making one residue 7% smaller cut one cycle's a hundredfold, and giving fragments that differ only in H their own sizes, in place of one, moved some onsets by over 200 K, in several functionals alike. Growth counts as the film's where it's near its composition, the precursor doesn't go on depositing with its residues, and no one foreign solid stays favoured, with over one atom a nm² of its foreign elements on the face, through all the doses (in unlimited growth, the precursor's) of the last cycle, or of most of the last ones where they swing. One usually is after some dose, so a real film may be impure. Growth doesn't count as self-limited where a longer dose of the precursor, or of a co-reactant with Al or Zn, was found to raise the deposit steeply, to several layers. All four functionals put every checked deposition from a halide, a carbonyl or RuO4 too far uphill, by about half of its enthalpy's mean size, so a lack of growth, or etching, may be false even where they agree. This model missed our pass mark against published processes (70% of each outcome right, and temperatures within 50 K, better than guessing their median and 75% in order). So did an earlier version, whose cases guided its changes. It ran at its own doses, on flat faces, and is fitted to no case, but wasn't built blind to any. Growth counted, self-limited or not, at any temperature that the paper tried, unless one foreign solid stayed favoured. The figures are rev-vdW-DF2's. Its new cases are too few for a pass. Of 6 processes that grew the metal, it grew it in 3, but all of those are just old cases with one more dose. In 6 that grew an oxide or a nitride, it grew no metal, but nothing else either. For 7 precursors, its temperatures of decomposition were a mean 219 K from the published ones (42% of the absolute temperature; +162 K with its sign), or 120 K (23%; +40 K) if their carbon can become graphite, against 85 K for guessing their median. Many of the published ones are only upper bounds, and one is disputed. On the old cases, which are no test of the changes, it grew the metal in 19 of the 24 that did (RPBE in 4, and rev-vdW-DF2 in 2 if every adsorbate crowds every other), and wrongly in 3 of the 11 that didn't. It was off by 78 K (16%; +58 K) in 18 lowest reported temperatures of growth, against 47 K for guessing, and by 267 K (50%; +255 K) in 8 of decomposition, or 126 K (24%; +37 K) with graphite, against 86 K. Temperatures outside 50 to 650 °C count as those ends, and without graphite 9 of the 15 precursors didn't decompose below 650 °C. Most of the processes that grew the metal burn the ligands of Ru, Rh or Ir, and none confirms the model's growth from a chloride, or of a silicide or an aluminide. The model also missed our pass mark on published processes for Co, Cu, Ni, Pt, W and four nitrides, with no silicide or aluminide among them. They were listed beforehand, but the model was then changed after runs on closely related cycles, and a few weren't calculated. In rev-vdW-DF2 it grew the metal in 13 of 15 that did (7 if every adsorbate crowds every other, and 4 in RPBE), though two of those were only a Cu precursor's own decomposition. The count stayed at 13 until more of nitrogen's steps were added, which made it 14, but that came after these results had been seen, so the gain is no test. It grew the metal in just 2 of 12 more that had been set aside as poorer tests. It grew a conducting nitride in 2 of 10 that did, and only from 450 °C. Of 28 that gave an oxide, another nitride or nothing, it wrongly grew the conductor in 11 (4 with that crowding), and nothing in 14. With O₂ or O₃ as the only co-reactant, all 12 processes of Co, Cu, Ni and W really gave oxides, but it gave the metal in 7. It was off by a mean 122 K (23% of the absolute temperature; +89 K with its sign) in 11 lowest reported temperatures of growth, most of all on the nitrides, against 79 K for guessing their median. In 11 temperatures of decomposition, many only bounds and none on Cu or Ni, it was off by 264 K (51%; +264 K), or 135 K (26%; +84 K) with graphite, against 66 K. Those figures count as 650 °C the 2 that didn't grow below that, and the 7 that didn't decompose (1 with graphite)."], "members": [{"member": "Mo((CH3)3CN)2(N(CH3)2)2", "note": "No temperature can be given in RPBE. Any metal from the precursor by itself grows at this compound face's rates, though it would soon cover the face, so such growth may be false. The precursor's carbon has no sink in the model's main runs, so any that stays shuts the face, and limits the growth by assumption. A lack of deposition by the precursor alone, or a window's upper end, is therefore no sign that it's stable. In the other limit, if its carbon can also become graphite with no barrier, which may be too easy, the precursor alone first goes on depositing at 250 °C in rev-vdW-DF2. Only bare C atoms and chains become graphite, so any other fragments can jam the face, and delay that by over 100 K. Near or below the simulated amounts of N*, DFT's layers rebuild the face or react, so their saturation is unsure, and a real face may go on reacting.", "rev-vdW-DF2": 523.0, "r²SCAN+rVV10": 623.0, "optB88-vdW": 573.0}, {"member": "Mo(C6H6)2", "note": "No temperature can be given in RPBE. The precursor's carbon has no sink in the model's main runs, so any that stays shuts the face, and limits the growth by assumption. A lack of deposition by the precursor alone, or a window's upper end, is therefore no sign that it's stable. In the other limit, if its carbon can also become graphite with no barrier, which may be too easy, the precursor alone first goes on depositing at 300 °C in rev-vdW-DF2. Only bare C atoms and chains become graphite, so any other fragments can jam the face, and delay that by over 100 K.", "rev-vdW-DF2": 573.0, "r²SCAN+rVV10": 598.0, "optB88-vdW": 598.0}, {"member": "Mo(CO)6", "note": "No temperature can be given in rev-vdW-DF2, r²SCAN+rVV10 and RPBE. Any metal from the precursor by itself grows at this compound face's rates, though it would soon cover the face, so such growth may be false. The precursor's carbon has no sink in the model's main runs, so any that stays shuts the face, and limits the growth by assumption. A lack of deposition by the precursor alone, or a window's upper end, is therefore no sign that it's stable. In the other limit, if its carbon can also become graphite with no barrier, which may be too easy, the precursor alone still stops up to 650 °C in rev-vdW-DF2. Other residues, or fragments that don't reach bare C, can still shut the face, so that is no sign of stability either.", "optB88-vdW": 873.0}, {"member": "Mo(N(CH3)2)4", "note": "No temperature can be given in RPBE. With shared crowding, 423 K. Any metal from the precursor by itself grows at this compound face's rates, though it would soon cover the face, so such growth may be false. The precursor's carbon has no sink in the model's main runs, so any that stays shuts the face, and limits the growth by assumption. A lack of deposition by the precursor alone, or a window's upper end, is therefore no sign that it's stable. In the other limit, if its carbon can also become graphite with no barrier, which may be too easy, the precursor alone first goes on depositing at 100 °C in rev-vdW-DF2. Only bare C atoms and chains become graphite, so any other fragments can jam the face, and delay that by over 100 K. Near or below the simulated amounts of N*, DFT's layers rebuild the face or react, so their saturation is unsure, and a real face may go on reacting.", "rev-vdW-DF2": 373.0, "r²SCAN+rVV10": 448.0, "optB88-vdW": 373.0}, {"member": "MoH2Cp2", "note": "Any metal from the precursor by itself grows at this compound face's rates, though it would soon cover the face, so such growth may be false. The precursor's carbon has no sink in the model's main runs, so any that stays shuts the face, and limits the growth by assumption. A lack of deposition by the precursor alone, or a window's upper end, is therefore no sign that it's stable. In the other limit, if its carbon can also become graphite with no barrier, which may be too easy, the precursor alone first goes on depositing at 500 °C in rev-vdW-DF2. Only bare C atoms and chains become graphite, so any other fragments can jam the face, and delay that by over 100 K.", "rev-vdW-DF2": 773.0, "r²SCAN+rVV10": 848.0, "optB88-vdW": 748.0, "RPBE": 923.0}], "agreement": {"margin": 25.0, "all methods but RPBE": {"on_each_member's_sign": {"agree": 4, "disagree": 0}, "on_each_pair's_order": {"agree": 5, "disagree": 0, "too_close_to_tell": 1}}, "all methods": {"on_each_member's_sign": {"agree": 4, "disagree": 0}, "on_each_pair's_order": {"agree": 5, "disagree": 0, "too_close_to_tell": 1}}, "rev-vdW-DF2 against optB88-vdW": {"on_each_member's_sign": {"agree": 4, "disagree": 0}, "on_each_pair's_order": {"agree": 5, "disagree": 0, "too_close_to_tell": 1}, "mean_difference": -12.5, "mean_absolute_difference_as_percent_of_the_mean_size": 4.4, "mean_absolute_difference_in_changes_between_members_as_percent_of_their_mean_size": 21.7}, "r²SCAN+rVV10 against optB88-vdW": {"on_each_member's_sign": {"agree": 4, "disagree": 0}, "on_each_pair's_order": {"agree": 5, "disagree": 0, "too_close_to_tell": 1}, "mean_difference": 56.2, "mean_absolute_difference_as_percent_of_the_mean_size": 9.8, "mean_absolute_difference_in_changes_between_members_as_percent_of_their_mean_size": 28.3}}}, {"quantity": "the width of the film's window of self-limited growth up to 400 °C, in K (25 for each temperature in it)", "methods_and_checks": ["Our own mean-field simulations of thermal ALD on one face of the film, every 25 °C from 50 to 650 °C, with rate constants from plane-wave DFT: rev-vdW-DF2's structures and vibrations, and each functional's single points. Doses are 10 Pa of the precursor for 2 s and 100 Pa of each co-reactant for 10 s. optB88-vdW is close kin to rev-vdW-DF2, and RPBE has no dispersion, which can give a molecule a false barrier to landing. The model has only the film's own surface and buries free carbon only where a quantity says so, so it can miss the decomposition that ends a real window. It assumes that by-products never return, so that an uphill cycle can run, that a dose of Si or B limits itself, and that just one layer of a compound film can react in a cycle, and mixes freely. It also assumes that H and a co-reactant's own species don't crowd the precursor's, though in DFT's layers they do. Many windows rest on that, so a note gives rev-vdW-DF2's value with shared crowding where it differs. Each cycle has its own list of steps, whose choice can change a carbon-bearing precursor's growth hundreds of times, and decide whether there is any. A full layer can jam, since a step's products need their whole size in it, which can give a false lack of growth. Growth can be very sensitive to those sizes: making one residue 7% smaller cut one cycle's a hundredfold, and giving fragments that differ only in H their own sizes, in place of one, moved some onsets by over 200 K, in several functionals alike. Growth counts as the film's where it's near its composition, the precursor doesn't go on depositing with its residues, and no one foreign solid stays favoured, with over one atom a nm² of its foreign elements on the face, through all the doses (in unlimited growth, the precursor's) of the last cycle, or of most of the last ones where they swing. One usually is after some dose, so a real film may be impure. Growth doesn't count as self-limited where a longer dose of the precursor, or of a co-reactant with Al or Zn, was found to raise the deposit steeply, to several layers. All four functionals put every checked deposition from a halide, a carbonyl or RuO4 too far uphill, by about half of its enthalpy's mean size, so a lack of growth, or etching, may be false even where they agree. This model missed our pass mark against published processes (70% of each outcome right, and temperatures within 50 K, better than guessing their median and 75% in order). So did an earlier version, whose cases guided its changes. It ran at its own doses, on flat faces, and is fitted to no case, but wasn't built blind to any. Growth counted, self-limited or not, at any temperature that the paper tried, unless one foreign solid stayed favoured. The figures are rev-vdW-DF2's. Its new cases are too few for a pass. Of 6 processes that grew the metal, it grew it in 3, but all of those are just old cases with one more dose. In 6 that grew an oxide or a nitride, it grew no metal, but nothing else either. For 7 precursors, its temperatures of decomposition were a mean 219 K from the published ones (42% of the absolute temperature; +162 K with its sign), or 120 K (23%; +40 K) if their carbon can become graphite, against 85 K for guessing their median. Many of the published ones are only upper bounds, and one is disputed. On the old cases, which are no test of the changes, it grew the metal in 19 of the 24 that did (RPBE in 4, and rev-vdW-DF2 in 2 if every adsorbate crowds every other), and wrongly in 3 of the 11 that didn't. It was off by 78 K (16%; +58 K) in 18 lowest reported temperatures of growth, against 47 K for guessing, and by 267 K (50%; +255 K) in 8 of decomposition, or 126 K (24%; +37 K) with graphite, against 86 K. Temperatures outside 50 to 650 °C count as those ends, and without graphite 9 of the 15 precursors didn't decompose below 650 °C. Most of the processes that grew the metal burn the ligands of Ru, Rh or Ir, and none confirms the model's growth from a chloride, or of a silicide or an aluminide. The model also missed our pass mark on published processes for Co, Cu, Ni, Pt, W and four nitrides, with no silicide or aluminide among them. They were listed beforehand, but the model was then changed after runs on closely related cycles, and a few weren't calculated. In rev-vdW-DF2 it grew the metal in 13 of 15 that did (7 if every adsorbate crowds every other, and 4 in RPBE), though two of those were only a Cu precursor's own decomposition. The count stayed at 13 until more of nitrogen's steps were added, which made it 14, but that came after these results had been seen, so the gain is no test. It grew the metal in just 2 of 12 more that had been set aside as poorer tests. It grew a conducting nitride in 2 of 10 that did, and only from 450 °C. Of 28 that gave an oxide, another nitride or nothing, it wrongly grew the conductor in 11 (4 with that crowding), and nothing in 14. With O₂ or O₃ as the only co-reactant, all 12 processes of Co, Cu, Ni and W really gave oxides, but it gave the metal in 7. It was off by a mean 122 K (23% of the absolute temperature; +89 K with its sign) in 11 lowest reported temperatures of growth, most of all on the nitrides, against 79 K for guessing their median. In 11 temperatures of decomposition, many only bounds and none on Cu or Ni, it was off by 264 K (51%; +264 K), or 135 K (26%; +84 K) with graphite, against 66 K. Those figures count as 650 °C the 2 that didn't grow below that, and the 7 that didn't decompose (1 with graphite)."], "members": [{"member": "Mo((CH3)3CN)2(N(CH3)2)2", "note": "Any metal from the precursor by itself grows at this compound face's rates, though it would soon cover the face, so such growth may be false. The precursor's carbon has no sink in the model's main runs, so any that stays shuts the face, and limits the growth by assumption. A lack of deposition by the precursor alone, or a window's upper end, is therefore no sign that it's stable. In the other limit, if its carbon can also become graphite with no barrier, which may be too easy, the precursor alone first goes on depositing at 250 °C in rev-vdW-DF2. Only bare C atoms and chains become graphite, so any other fragments can jam the face, and delay that by over 100 K. In rev-vdW-DF2 at 325 °C a dose converts or removes nearly all of the main solid in the one layer within reach, so with a deeper reach it might go on. Near or below the simulated amounts of N*, DFT's layers rebuild the face or react, so their saturation is unsure, and a real face may go on reacting.", "rev-vdW-DF2": 0.0, "r²SCAN+rVV10": 0.0, "optB88-vdW": 0.0, "RPBE": 0.0}, {"member": "Mo(C6H6)2", "note": "The precursor's carbon has no sink in the model's main runs, so any that stays shuts the face, and limits the growth by assumption. A lack of deposition by the precursor alone, or a window's upper end, is therefore no sign that it's stable. In the other limit, if its carbon can also become graphite with no barrier, which may be too easy, the precursor alone first goes on depositing at 300 °C in rev-vdW-DF2. Only bare C atoms and chains become graphite, so any other fragments can jam the face, and delay that by over 100 K. ", "rev-vdW-DF2": 0.0, "r²SCAN+rVV10": 0.0, "optB88-vdW": 0.0, "RPBE": 0.0}, {"member": "Mo(CO)6", "note": "Any metal from the precursor by itself grows at this compound face's rates, though it would soon cover the face, so such growth may be false. The precursor's carbon has no sink in the model's main runs, so any that stays shuts the face, and limits the growth by assumption. A lack of deposition by the precursor alone, or a window's upper end, is therefore no sign that it's stable. In the other limit, if its carbon can also become graphite with no barrier, which may be too easy, the precursor alone still stops up to 650 °C in rev-vdW-DF2. Other residues, or fragments that don't reach bare C, can still shut the face, so that is no sign of stability either. ", "rev-vdW-DF2": 0.0, "r²SCAN+rVV10": 0.0, "optB88-vdW": 0.0, "RPBE": 0.0}, {"member": "Mo(N(CH3)2)4", "note": "Any metal from the precursor by itself grows at this compound face's rates, though it would soon cover the face, so such growth may be false. The precursor's carbon has no sink in the model's main runs, so any that stays shuts the face, and limits the growth by assumption. A lack of deposition by the precursor alone, or a window's upper end, is therefore no sign that it's stable. In the other limit, if its carbon can also become graphite with no barrier, which may be too easy, the precursor alone first goes on depositing at 100 °C in rev-vdW-DF2. Only bare C atoms and chains become graphite, so any other fragments can jam the face, and delay that by over 100 K. Growth counts as self-limited at 225 and 375 to 500 °C in rev-vdW-DF2; 300 and 475 to 650 °C in r²SCAN+rVV10; 275 to 450 °C in optB88-vdW, though it's unlimited at a lower temperature. Only thresholds tell the two apart, so it may still rise in step with the dose. Near or below the simulated amounts of N*, DFT's layers rebuild the face or react, so their saturation is unsure, and a real face may go on reacting.", "rev-vdW-DF2": 0.0, "r²SCAN+rVV10": 0.0, "optB88-vdW": 0.0, "RPBE": 0.0}, {"member": "Mo(PF3)6", "rev-vdW-DF2": 0.0, "r²SCAN+rVV10": 0.0, "optB88-vdW": 0.0, "RPBE": 0.0}, {"member": "MoBr4", "note": "With shared crowding, 0 K. At 250 °C rev-vdW-DF2 favours solid MoBr2 after MoBr4, by 0.13 eV an atom. The model keeps such atoms on top, for another dose to remove, so a real film may be less pure, or that solid. Any metal from the precursor by itself grows at this compound face's rates, though it would soon cover the face, so such growth may be false. MoBr3 leaves as fast as its vapour pressure in the model allows at 400 °C in r²SCAN+rVV10. That rate is an upper bound, and the pressure can be several powers of ten off, so any etching, onset or end of growth there is unsure. Up to 400 °C the film is etched as MoBr3 in only some functionals (400 °C in RPBE), so that may be their error. At 400 °C that gas's vapour pressure is about 1e-4 Pa in rev-vdW-DF2, 1e-5 Pa in r²SCAN+rVV10, 1e-4 Pa in optB88-vdW and 1e8 Pa in RPBE. In rev-vdW-DF2 at 200 and 250 to 400 °C a dose converts or removes nearly all of the main solid in the one layer within reach, so with a deeper reach it might go on.", "RPBE": 0.0}, {"member": "MoCl4", "note": "With shared crowding, 0 K. At 175 °C rev-vdW-DF2 favours solid MoCl2 after MoCl4, by 0.11 eV an atom; and MoCl2 after Si2Cl6, by 0.06 eV an atom. The model keeps such atoms on top, for another dose to remove, so a real film may be less pure, or that solid. Up to 400 °C the film is etched as MoCl3 in only some functionals (350 to 400 °C in RPBE), so that may be their error. At 350 °C that gas's vapour pressure is about 1e-5 Pa in rev-vdW-DF2, 1e-5 Pa in r²SCAN+rVV10, 1e-6 Pa in optB88-vdW and 1e8 Pa in RPBE. In rev-vdW-DF2 at 175 to 400 °C a dose converts or removes nearly all of the main solid in the one layer within reach, so with a deeper reach it might go on.", "rev-vdW-DF2": 125.0, "r²SCAN+rVV10": 75.0, "optB88-vdW": 100.0, "RPBE": 0.0}, {"member": "MoCl5", "note": "MoCl4 leaves as fast as its vapour pressure in the model allows at 50 °C in optB88-vdW. That rate is an upper bound, and the pressure can be several powers of ten off, so any etching, onset or end of growth there is unsure. At 325 °C in r²SCAN+rVV10 the cycles don't settle, but swing, and their mean is given. Such swings need the model's uniform layer, and may not be real. In rev-vdW-DF2 at 125 to 400 °C a dose converts or removes nearly all of the main solid in the one layer within reach, so with a deeper reach it might go on.", "rev-vdW-DF2": 0.0, "r²SCAN+rVV10": 0.0, "optB88-vdW": 0.0, "RPBE": 0.0}, {"member": "MoF5", "note": "That rate is an upper bound, and the pressure can be several powers of ten off, so any etching, onset or end of growth there is unsure. Up to 400 °C the film is etched as MoF4 in only some functionals (300 to 400 °C in RPBE), so that may be their error. Near or below the simulated amounts of F*, DFT's layers rebuild the face or react, so their saturation is unsure, and a real face may go on reacting.", "rev-vdW-DF2": 0.0, "r²SCAN+rVV10": 0.0, "optB88-vdW": 0.0, "RPBE": 0.0}, {"member": "MoF6", "note": "MoF4 leaves as fast as its vapour pressure in the model allows at 200 °C in r²SCAN+rVV10. That rate is an upper bound, and the pressure can be several powers of ten off, so any etching, onset or end of growth there is unsure. Near or below the simulated amounts of F*, DFT's layers rebuild the face or react, so their saturation is unsure, and a real face may go on reacting.", "rev-vdW-DF2": 0.0, "r²SCAN+rVV10": 0.0, "optB88-vdW": 0.0, "RPBE": 0.0}, {"member": "MoH2Cp2", "note": "Any metal from the precursor by itself grows at this compound face's rates, though it would soon cover the face, so such growth may be false. The precursor's carbon has no sink in the model's main runs, so any that stays shuts the face, and limits the growth by assumption. A lack of deposition by the precursor alone, or a window's upper end, is therefore no sign that it's stable. In the other limit, if its carbon can also become graphite with no barrier, which may be too easy, the precursor alone first goes on depositing at 500 °C in rev-vdW-DF2. Only bare C atoms and chains become graphite, so any other fragments can jam the face, and delay that by over 100 K. ", "rev-vdW-DF2": 0.0, "r²SCAN+rVV10": 0.0, "optB88-vdW": 0.0, "RPBE": 0.0}, {"member": "MoI4", "note": "Any metal from the precursor by itself grows at this compound face's rates, though it would soon cover the face, so such growth may be false. MoI3 leaves as fast as its vapour pressure in the model allows at 425 to 450 °C in r²SCAN+rVV10. That rate is an upper bound, and the pressure can be several powers of ten off, so any etching, onset or end of growth there is unsure. In rev-vdW-DF2 MoI4's dose is over 10,000 times its vapour pressure at 50 to 75 °C, so it would probably just condense there. The model doesn't let it, so any growth there may be false. In rev-vdW-DF2 at 225 °C a dose converts or removes nearly all of the main solid in the one layer within reach, so with a deeper reach it might go on.", "rev-vdW-DF2": 0.0, "optB88-vdW": 0.0, "RPBE": 0.0}, {"member": "MoO2Br2", "note": "SiO leaves as fast as its vapour pressure in the model allows at 550 to 650 °C in rev-vdW-DF2; 575 to 650 °C in optB88-vdW; 425 °C in RPBE. That rate is an upper bound, and the pressure can be several powers of ten off, so any etching, onset or end of growth there is unsure. In rev-vdW-DF2 at 300 to 400 °C a dose converts or removes nearly all of the main solid in the one layer within reach, so with a deeper reach it might go on. Near or below the simulated amounts of O*, DFT's layers rebuild the face or react, so their saturation is unsure, and a real face may go on reacting.", "rev-vdW-DF2": 0.0, "r²SCAN+rVV10": 0.0, "optB88-vdW": 0.0, "RPBE": 0.0}, {"member": "MoO2Cl2", "note": "SiO leaves as fast as its vapour pressure in the model allows at 550 to 650 °C in rev-vdW-DF2; 550 to 650 °C in optB88-vdW; 425 °C in RPBE. That rate is an upper bound, and the pressure can be several powers of ten off, so any etching, onset or end of growth there is unsure. At 350 to 400 °C in rev-vdW-DF2; 350 °C in optB88-vdW the cycles don't settle, but swing, and their mean is given. Such swings need the model's uniform layer, and may not be real. In rev-vdW-DF2 at 300 to 400 °C a dose converts or removes nearly all of the main solid in the one layer within reach, so with a deeper reach it might go on. Near or below the simulated amounts of O*, DFT's layers rebuild the face or react, so their saturation is unsure, and a real face may go on reacting.", "rev-vdW-DF2": 0.0, "r²SCAN+rVV10": 0.0, "optB88-vdW": 0.0, "RPBE": 0.0}, {"member": "MoOCl4", "note": "SiO leaves as fast as its vapour pressure in the model allows at 550 to 650 °C in rev-vdW-DF2; 550 to 650 °C in optB88-vdW. That rate is an upper bound, and the pressure can be several powers of ten off, so any etching, onset or end of growth there is unsure. At 350 °C in r²SCAN+rVV10; 400 °C in optB88-vdW the cycles don't settle, but swing, and their mean is given. Such swings need the model's uniform layer, and may not be real. Up to 400 °C the film is etched as MoOCl3 in only some functionals (75 to 400 °C in RPBE), so that may be their error. Up to 400 °C the film is etched as MoO2Cl2 in only some functionals (200 to 250 and 400 °C in rev-vdW-DF2; 225 to 300 and 400 °C in optB88-vdW), so that may be their error. In rev-vdW-DF2 at 200 to 400 °C a dose converts or removes nearly all of the main solid in the one layer within reach, so with a deeper reach it might go on. Near or below the simulated amounts of O*, DFT's layers rebuild the face or react, so their saturation is unsure, and a real face may go on reacting.", "rev-vdW-DF2": 0.0, "r²SCAN+rVV10": 0.0, "optB88-vdW": 0.0, "RPBE": 0.0}]}]}